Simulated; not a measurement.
{"reaction": "Al(CH3)3 + Cl → Al(CH2)(CH3)2 + HCl", "what": "Abstraction in the gas: Cl takes H from C.", "about": "One reaction of two uncharged molecules in the gas. The first is a precursor for atomic layer or chemical vapour deposition, a fragment of one or the product of its earlier exchanges, and the other a co-reactant, etchant, by-product or radical that it may meet. Such reactions run where doses overlap, and are only analogues of those on a surface. The reaction was listed by rule, so the same pair may react faster in another way, and its molecules may never have been made. Each is taken as a monomer, though some, such as BH3 and many of Al's, dimerise. Formulas show which atoms are joined, and no multiple bonds.", "method": {"program": "PySCF 2.15.1, in Gaussian basis sets with density fitting. Elements beyond Kr have scalar-relativistic core potentials, and lighter ones no relativity.", "search": "The learned potential OrbMol-v2 searched each molecule's shapes, conformers and spins. It sought the path from random guesses with the bonds half made, and by drawing the free molecules together, and followed each saddle down on both sides. Isomers of one complex are taken to interconvert freely.", "structures": "The lowest few forms of each molecule and the lowest path's saddles were relaxed in ωB97X-D3(BJ), in def2-TZVP with def2-SVP on C and H. So were that path's intermediates, and the reactants' complex and the deepest one where the potential binds them by over 34 kJ/mol, in one whole spin. That functional also gave the harmonic vibrations (by finite differences), the dipoles, the Mayer bond orders and the Hirshfeld charges, whose free atoms are spherical, spin-restricted Hartree–Fock ones.", "energies": "Single points on those structures in def2-TZVPD, with no counterpoise correction. ωB97M-V is the main method, and each molecule has the spin that is lowest in it. Open shells are unrestricted, and so is a singlet saddle, pair's complex or molecule with a partly filled d shell, where ωB97X-D3(BJ) finds that lower. Those states were tested for stability only in that functional, from which the others start. The d⁰ molecules of Cr, Ru and Os were tested too, unless a doubt says otherwise, but are taken as open shells only where all four functionals prefer that by 8 kJ/mol or more, since exact exchange favours it. Other singlet molecules are restricted and untested. r²SCAN has no exact exchange, and usually puts barriers too low. Spin–orbit coupling is left out, but for the levels of free O, OH and halogen atoms, which are from separate first-order PBE0 runs in our DFT code.", "CCSD(T)": "On restricted Hartree–Fock orbitals with a frozen core, in def2-TZVPP, plus MP2's change on going to def2-QZVPP. It isn't extrapolated to a complete basis. Transition metals' outer s and p shells, and the d shells of Ga to Br and In to I, are correlated in these valence bases with no counterpoise correction, which overbinds their saddles and complexes (by up to 26 kJ/mol, or 39%, in a few tests in MP2).", "thermal_terms": "Ideal gases at 1 bar, of rigid rotors with unscaled harmonic vibrations, each in one conformer. The entropy of modes under about 100 cm⁻¹ is damped by Grimme's formula. All the methods share these terms.", "rates": "Transition-state theory from the free reactants over each saddle, with Eckart's tunnelling. That is in series with their meeting, as hard spheres 5 Å across, and with the products' parting, by detailed balance with such a meeting (or for a single product, with its falling apart at kT/h). They're forward rates, in the limit of high pressure, with any complex in a steady state. An error of 10 kJ/mol changes one eightfold at 300 °C. The shared entropies' error can be tenfold too, and isn't in the spread."}, "known_errors": ["Against measurements on small molecules, ωB97M-V missed three of our five marks. Its reaction enthalpies are off by 7 kJ/mol on average (8%) in 27 cases with no transition metal, which passed, and by 20 (24%) in 14 with one, which missed. Its 16 rates of abstraction are off threefold on average, which passed. Its 12 other rates are off twentyfold, and their changes between like cases by 106%, which missed. The worst are its only two of transition metals: Ti(NMe2)4 with NH3 is ten million times too slow, for no known reason, and Fe(CO)4 with H2, which changes spin, 20,000 times too fast. Its 20 activation energies are off by 7 kJ/mol (42%), which missed. In that order CCSD(T), which lacks that Ti case, is off by 6%, 16%, elevenfold, eightfold and 21%. Four more cases have no calculated rate. Nearly all the rates are of silanes and germanes, and none is of Mo, W, Ru, Rh or Ir, nor of an exchange between centres, a silylation, an addition to an oxo or a transfer of O.", "In 47 random cases with a rate, most of them small, a separate search from other random starts gave one over ten times higher in 1 (2%), by 300,000 times, and over ten times lower in 2.", "DFT refines only the potential's lowest saddle for a stage, unless that fails. "], "molecules": {"Al(CH3)3": {"spin": "singlet", "reacting_bonds": ["C–H 1.10 Å, order 0.94"], "dipole_D": 0.01, "symmetry_number": 6}, "Cl": {"spin": "doublet", "dipole_D": 0.0, "symmetry_number": 1}, "Al(CH2)(CH3)2": {"spin": "doublet", "charges_e": ["Al +0.56"], "dipole_D": 0.17, "symmetry_number": 2}, "HCl": {"spin": "singlet", "reacting_bonds": ["Cl–H 1.28 Å, order 0.99"], "charges_e": ["Cl -0.13"], "dipole_D": 1.26, "symmetry_number": 1}}, "reaction_enthalpy_at_298_K_kJ_mol": {"ωB97M-V": -20.6, "PW6B95-D3(BJ)": -19.7, "PBE0-D3(BJ)": -23.7, "r²SCAN-D4": -34.0, "CCSD(T)": -19.7, "range": "14.3 kJ/mol, 61% of their mean size", "signs": "agree"}, "of_which_zero_point_kJ_mol": -14.5, "reaction_entropy_at_298_K_J_mol_K": 30.2, "ωB97M-V_reaction_free_energy_at_1_bar_kJ_mol": {"100 °C": -32.2, "200 °C": -35.9, "300 °C": -39.7, "400 °C": -43.5}, "paths": [{"whole_spin": "doublet", "tries": 312, "path": "The lowest found. A lower one may exist.", "stages": [{"saddle_between": "the reactants' complex and the products' complex, by descents in DFT", "imaginary_mode_cm-1": "51i", "enthalpy_over_the_free_reactants_at_298_K_kJ_mol": {"ωB97M-V": -41.7, "PW6B95-D3(BJ)": -42.0, "PBE0-D3(BJ)": -49.0, "r²SCAN-D4": -60.3, "CCSD(T)": -37.5, "range": "22.8 kJ/mol, 49% of their mean size", "signs": "agree"}, "of_which_zero_point_kJ_mol": -11.1, "entropy_at_298_K_J_mol_K": -108.0, "parting": ["C–H 2.16 Å, order 0.09"], "forming": ["Cl–H 1.31 Å, order 0.88"], "other_bonds_between_the_two": ["Al–Cl 2.75 Å, order 0.26"], "charge_on_the_first_reactants_atoms_e": 0.0, "spin_on_them": 0.94, "structure_Å": "Al 0.00 0.00 0.00; C 1.32 1.42 0.28; H 1.49 1.94 1.24; H 2.38 -0.44 0.60; H 1.91 1.89 -0.52; C -0.35 -0.57 -1.84; H -0.70 -1.61 -1.88; H 0.55 -0.49 -2.47; H -1.13 0.05 -2.30; C -1.16 -0.46 1.50; H -1.52 -1.51 1.44; H -0.66 -0.34 2.47; H -2.06 0.18 1.51; Cl 2.08 -1.71 0.56"}], "lowest_complexes_found": [{"what": "the reactants' complex", "enthalpy_over_the_free_reactants_at_298_K_kJ_mol": {"ωB97M-V": -194.1, "PW6B95-D3(BJ)": -200.5, "PBE0-D3(BJ)": -202.8, "r²SCAN-D4": -220.7, "range": "26.6 kJ/mol, 13% of their mean size", "signs": "agree"}, "entropy_at_298_K_J_mol_K": -99.0, "parting": ["C–H 1.09 Å, order 0.95"], "forming": ["Cl–H 3.31 Å, order 0.00"], "other_bonds_between_the_two": ["Al–Cl 2.13 Å, order 1.09"], "charge_on_the_first_reactants_atoms_e": 0.27, "spin_on_them": 0.97}]}], "rates": {"°C": [100, 200, 300, 400], "log10_rate_constant_cm3_per_molecule_and_s": {"ωB97M-V": [-9.3, -9.3, -9.3, -9.3], "PW6B95-D3(BJ)": [-9.3, -9.3, -9.3, -9.2], "PBE0-D3(BJ)": [-9.3, -9.3, -9.3, -9.2], "r²SCAN-D4": [-9.3, -9.3, -9.3, -9.2], "CCSD(T)": [-9.3, -9.3, -9.3, -9.3], "range": [0.0, 0.0, 0.0, 0.1]}, "ωB97M-V_log10_chance_per_collision": [0.0, 0.0, 0.0, 0.0], "ωB97M-V_limited_at_300_°C_by": "the reactants' meeting, so this is only a ceiling, and the need to line up can make the real rate far lower", "ωB97M-V_tunnelling_factor_at_the_highest_saddle": [1.0, 1.0, 1.0, 1.0]}, "doubts": ["Some of these results are doubtful; see the notes after them."], "notes_on_the_results": {"doubts": ["Its highest saddle lies below the free reactants in electronic energy, where transition-state theory overstates the rate. No barrier was sought on the way into the complex before it.", "At 100 °C and 1 bar a complex's free energy in ωB97M-V is 125 kJ/mol under both the free reactants' and the products'. So once collisions have cooled it the pair can be held there, and the products may come far more slowly than this rate, which counts only free reactants."]}, "run_times": ["search over shapes, conformers and spins, with the learned potential OrbMol-v2, 3 runs (2 to 13 atoms): 10 to 34 s each on 4 vCPUs (AMD EPYC).", "ωB97X-D3(BJ) relaxations and vibrations, and single points in four functionals, in PySCF, 4 runs (1 to 13 atoms): 4 to 320 s each on 4 vCPUs (AMD EPYC).", "search for a reaction's path, with the learned potential OrbMol-v2, 2 runs (14 atoms): 212 to 318 s each on 16 vCPUs (Intel Xeon).", "ωB97X-D3(BJ) saddle search and vibrations, and single points in four functionals, in PySCF, 2 runs (14 atoms): 1,150 to 2,229 s each on 8 vCPUs (AMD EPYC, Intel Xeon).", "ωB97X-D3(BJ) relaxation of a complex, its vibrations, and single points in four functionals, in PySCF (14 atoms): 465 s on 8 vCPUs (Intel Xeon).", "CCSD(T) in a triple-zeta basis, and MP2 in that and a quadruple-zeta one, in PySCF (14 atoms): 3,192 s on 16 vCPUs (Intel Xeon).", "CCSD(T) in a triple-zeta basis, and MP2 in that and a quadruple-zeta one, in PySCF, 2 runs (12 to 13 atoms): 398 to 1,495 s each on 8 vCPUs (AMD EPYC).", "CCSD(T) in a triple-zeta basis, and MP2 in that and a quadruple-zeta one, in PySCF, 2 runs (1 to 2 atoms): 4 s each on 4 vCPUs (AMD EPYC)."]}